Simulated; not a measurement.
{"title": "Ordered monolayers of R–SiMe₂(NMe₂) (R = octadecyl) on hydroxylated monoclinic ZrO₂(-111), with 4.5 bridging OH per nm²", "method": "Plane-wave PAW DFT in VASP 6.6.1, at 0 K with no vibrations. rev-vdW-DF2 relaxed the structures, and r²SCAN+rVV10, optB88-vdW and BEEF-vdW are single points on those. The three vdW-DFs use VASP's recommended PAW datasets at 500 eV, and r²SCAN+rVV10 harder ones at 600 eV. The single points have real-space projectors, a dipole correction and on a metal a finer mesh of k-points than the relaxations. Smearing is Gaussian, of 0.15 eV on a metal and otherwise 0.03, and energies are extrapolated to none. At each density, rigid molecules with extended chains were packed from random starts, the learned potential PET-MAD-S with D3 relaxed and varied the best of those, and DFT relaxed the lowest few. The free molecule is the lowest of up to four conformers, with its chain extended.", "known_errors": "This kind of calculation missed our marks against measured monolayers, each of which was compared at its measured density, or else at the one with the lowest energy per molecule. For 33 layers the change of work function was off by 0.5 to 0.6 eV (69 to 87%, by the functional), mostly too negative, which is about as poor as guessing one value. Only 8 of those were measured from a clean face, and there rev-vdW-DF2 was off by 0.4 eV (56%). The tilts of 22 were off by 23° (109%), mostly too large. The thicknesses of 13 were off by 18%, and the densities of 18 by 19%, both mostly too small. The energies are unchecked. A second, harder search of 55 random layers found a packing over 0.1 eV lower for 3 of them, by up to 0.3 eV (16%). It moved their changes of work function, which depend strongly on the packing, by about 0.14 eV (12%) on average, and by up to 1.6 eV. Finer k-points moved 16 layers' energies by at most 0.02 eV (0.3% on average). The layer is a perfect crystal with at most three molecules in its cell, on a flat face. So small a cell can space the heads unevenly, which overstates a layer's crowding. A real layer has disordered chains, domains and pinholes, and may rebuild the face, as thiolates do on Cu, Ag and Au by binding adatoms. The search started from the stated form of the head, with acidic protons free to move, so another form may be lower. No barrier to forming the layer, or to its falling apart, was calculated. The energies leave out the entropy that a gas loses on binding, and any solvent, so they don't by themselves say which density forms. ", "face": {"name": "hydroxylated monoclinic ZrO₂(-111), with 4.5 bridging OH per nm²", "made": "The slab was cut from the bulk crystal, with 3 trilayers, of which the lowest is held. Water was split on it, at places that were sought with the learned potential PET-MAD and ranked in r²SCAN+rVV10. Its back has the same ending, which is held too. It keeps the lattice constants of r²SCAN+rVV10, and was relaxed again in each layer's own cell.", "caveat": "Every OH bridges two Zr, whereas half of those on the like face of HfO₂ are terminal, so the two differ in their sites as well as their cation."}, "molecule": {"formula": "C₂₂H₄₉NSi", "smiles": "CN(C)[Si](C)(C)CCCCCCCCCCCCCCCCCC", "R": "octadecyl"}, "equation": "O–H* + R–SiMe₂(NMe₂) → O–SiMe₂R* + HNMe₂", "notation": "* marks what is on the face, and a negative energy is downhill from the clean face and the gas. A tilt is from the face's normal, and the thickness runs from the clean face's highest atom to each molecule's highest, both other than H, and is averaged over the cell's molecules. The change of work function is that of the vacuum level over the face, against that under the slab. It leaves out band bending.", "layers": [{"molecules_per_nm²": 2.25, "area_per_molecule_Å²": 44.3, "molecules_in_the_cell": 1, "k_points": "3×3", "energy_of_the_equation_per_molecule_eV": {"rev-vdW-DF2": -2.31, "r²SCAN+rVV10": -2.39, "optB88-vdW": -3.04, "BEEF-vdW": -2.08}, "energy_per_area_in_rev-vdW-DF2_eV_per_nm²": -5.2, "change_of_work_function_eV": {"rev-vdW-DF2": 0.12, "r²SCAN+rVV10": 0.16, "optB88-vdW": 0.12, "BEEF-vdW": 0.15}, "tilt_of_each_tail_degrees": [67], "thickness_Å": 11.5, "gauche_bonds_within_the_cell's_tails": 0, "each_molecule's_bonds_to_the_face_Å": ["Si–O 1.66"], "packings_relaxed_with_the_potential": 80, "DFT's_other_packings_above_it_eV_per_molecule": [0.1, 0.18], "notes_on_the_results": {"doubts": ["One of the face's O has moved by 1.9 Å under the layer, and the values include that change of the face."]}}], "structure_of_one_layer": {"molecules_per_nm²": 2.25, "cell_Å": [[6.32, 3.705, 0.0], [-5.65, 3.705, 0.0], [0.0, 0.0, 54.0]], "atoms_Å": ["O -0.31 2.76 1.40 held", "H 0.14 2.00 1.00 held", "O -4.02 3.33 1.66 held", "H 1.79 6.41 1.13 held", "O 5.01 4.13 2.31 held", "O 2.50 4.40 2.56 held", "O -1.50 4.38 2.63 held", "Zr -2.29 2.35 2.65 held", "Zr 3.74 2.63 3.04 held", "Zr 0.57 3.81 3.10 held", "O 1.75 2.01 3.18 held", "Zr 0.50 0.40 3.40 held", "O 0.24 5.85 3.74 held", "O -0.66 2.23 4.03 held", "O -3.40 3.07 4.24 held", "O 3.78 2.99 5.00", "O 1.03 3.88 5.32", "O 0.25 0.31 5.55", "Zr -0.10 5.73 5.88", "O -1.40 4.17 6.13", "Zr -0.26 2.31 6.15", "Zr -3.36 3.52 6.29", "O -2.23 1.73 6.39", "Zr 2.78 3.86 6.62", "O 1.81 1.84 6.93", "O 1.64 5.68 7.09", "O 4.58 3.02 7.48", "O -0.23 2.66 8.18", "O -3.08 3.59 8.51", "O 2.46 3.72 8.75", "Zr 1.51 1.72 9.10", "O 0.26 0.15 9.59", "Zr 2.04 5.70 9.46", "Zr 4.54 3.27 9.47", "Zr -1.26 3.54 9.67", "O -2.18 1.62 9.99", "O 0.02 5.14 9.41", "O -2.36 5.39 10.21", "O 0.45 2.76 10.78", "H 0.98 3.48 11.19", "O -4.51 1.67 11.44", "Si -4.95 2.46 12.84", "C -6.68 3.18 12.59", "C -3.71 3.83 13.19", "C -4.95 1.23 14.27", "C -6.16 0.29 14.34", "C -6.06 -0.75 15.46", "C -7.26 -1.70 15.51", "C -7.09 -2.86 16.48", "C -8.29 -3.81 16.53", "C -8.12 -4.98 17.50", "C -9.31 -5.94 17.50", "C -9.17 -7.10 18.49", "C -10.37 -8.04 18.51", "C -10.21 -9.21 19.49", "C -11.40 -10.16 19.51", "C -11.25 -11.30 20.52", "C -12.44 -12.27 20.54", "C -12.28 -13.40 21.55", "C -13.47 -14.37 21.58", "C -13.29 -15.53 22.55", "C -14.48 -16.50 22.56", "H -7.36 2.43 12.14", "H -6.64 4.09 11.97", "H -7.15 3.47 13.54", "H -2.69 3.42 13.21", "H -3.90 4.29 14.17", "H -3.75 4.63 12.43", "H -4.87 1.80 15.22", "H -4.02 0.64 14.20", "H -7.09 0.88 14.47", "H -6.28 -0.25 13.38", "H -5.13 -1.33 15.32", "H -5.95 -0.23 16.44", "H -8.17 -1.13 15.77", "H -7.44 -2.09 14.49", "H -6.89 -2.47 17.50", "H -6.18 -3.44 16.20", "H -9.20 -3.23 16.80", "H -8.49 -4.21 15.52", "H -7.20 -5.53 17.24", "H -7.96 -4.59 18.53", "H -9.46 -6.34 16.48", "H -10.24 -5.37 17.74", "H -9.01 -6.69 19.51", "H -8.25 -7.67 18.24", "H -10.54 -8.44 17.49", "H -11.28 -7.47 18.76", "H -9.29 -9.78 19.23", "H -10.04 -8.80 20.50", "H -11.56 -10.58 18.50", "H -12.32 -9.59 19.75", "H -11.10 -10.88 21.53", "H -10.32 -11.87 20.29", "H -13.36 -11.70 20.76", "H -12.58 -12.69 19.53", "H -11.36 -13.97 21.32", "H -12.13 -12.97 22.56", "H -14.39 -13.81 21.84", "H -13.64 -14.77 20.56", "H -13.13 -15.13 23.57", "H -12.37 -16.08 22.29", "H -14.31 -17.34 23.24", "H -14.65 -16.91 21.55", "H -15.40 -15.98 22.86"]}, "run_times": ["rev-vdW-DF2 relaxation of a molecule in VASP, with the learned potential PET-MAD-S choosing the steps, 4 runs (73 atoms): 922 to 1,133 s each on 32 vCPUs (AMD EPYC, Intel Xeon).", "single points of a molecule in VASP, in rev-vdW-DF2, optB88-vdW, BEEF-vdW (73 atoms): 814 s on 32 vCPUs (AMD EPYC).", "single points of a molecule in VASP, in r²SCAN+rVV10 (73 atoms): 543 s on 32 vCPUs (AMD EPYC).", "rev-vdW-DF2 relaxation of a molecule in VASP, with the learned potential PET-MAD-S choosing the steps (10 atoms): 458 s on 8 vCPUs (AMD EPYC).", "single points of a molecule in VASP, in rev-vdW-DF2, optB88-vdW, BEEF-vdW (10 atoms): 708 s on 8 vCPUs (AMD EPYC).", "single points of a molecule in VASP, in r²SCAN+rVV10 (10 atoms): 599 s on 8 vCPUs (AMD EPYC).", "search over packings with the learned potential PET-MAD-S and D3 (105 atoms): 589 s on 16 vCPUs (AMD EPYC).", "rev-vdW-DF2 relaxation in VASP, with the learned potential PET-MAD-S choosing the steps, 3 runs (105 atoms): 963 to 3,482 s each on 32 vCPUs (AMD EPYC, Intel Xeon).", "rev-vdW-DF2 relaxation in VASP, with the learned potential PET-MAD-S choosing the steps, 2 runs (42 atoms): 916 to 978 s each on 16 vCPUs (AMD EPYC).", "single points in VASP, in rev-vdW-DF2, optB88-vdW, BEEF-vdW (105 atoms): 1,144 s on 32 vCPUs (AMD EPYC).", "single points in VASP, in r²SCAN+rVV10, 2 runs (42 to 105 atoms): 1,100 to 1,326 s each on 32 vCPUs (AMD EPYC, Intel Xeon).", "single points in VASP, in rev-vdW-DF2, with spin (105 atoms): 977 s on 32 vCPUs (AMD EPYC).", "single points in VASP, in rev-vdW-DF2, optB88-vdW, BEEF-vdW (42 atoms): 864 s on 16 vCPUs (Intel Xeon)."]}